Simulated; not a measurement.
{"material": "amorphous Ge₃₈Si₁₆S₂₉.₄Te₁₆.₆", "family": "chalcogenide glasses", "design": {"Ge": 38, "As": 0, "Sb": 0, "Si": 16, "Ga": 0, "chalcogens": {"S": 64, "Te": 36}}, "nominal_atomic_percent": {"Ge": 38, "Si": 16, "S": 29.44, "Te": 16.56}, "method": "One small cell of this glass, which a learned potential quenched from the melt. r²SCAN-D3 in the DFT code relaxed the atoms without spin, in a cell whose volume the potential had set, and HSE06 was run on the result. A gap lies between a cell's highest filled and lowest empty levels at Γ. The gap without tail states leaves about four orbitals per hundred atoms out of each band. The formation energy is from the elements' crystals, with no correction. The quench is many orders of magnitude faster than any real melt's, and the glass has no hydrogen or pores, so a deposited film may be denser or lighter. This composition may crystallise or unmix when it is really melted. In tests r²SCAN-D3 lowered the potential's resting cells by 20 to 75 meV/atom, so the potential's structures are approximate.", "check_against_measurements": "None of these values has been checked against measurements.", "atoms_in_the_cell": {"Ge": 31, "S": 24, "Si": 13, "Te": 14}, "shows_crystalline_order": false, "formation_energy_ev_per_atom": -0.138, "r2scan_gap_ev": 0.883, "r2scan_gap_without_tail_states_ev": 1.368, "hse06_gap_ev": 1.2, "hse06_gap_without_tail_states_ev": 1.732, "relaxation": {"converged": true, "steps": 15, "energy_change_ev": -2.549, "largest_force_left_ev_per_angstrom": 0.056}, "structure_from_the_learned_potential": {"cubic_cell_side_angstrom": 13.312, "positions_angstrom": {"Ge": [[13.086, 2.14, 6.331], [7.67, 2.15, 8.691], [5.04, 4.831, 8.158], [8.672, 0.61, 10.407], [7.284, 4.511, 9.286], [7.87, 5.523, 11.691], [3.405, 9.013, 7.318], [9.304, 2.814, 6.904], [3.018, 11.481, 0.489], [4.644, 6.107, 3.298], [1.112, 11.742, 12.09], [3.471, 1.866, 8.17], [1.871, 10.177, 5.672], [4.173, 1.827, 12.433], [7.819, 4.698, 5.158], [5.633, 0.741, 8.736], [1.281, 11.071, 2.185], [12.744, 11.901, 0.746], [1.554, 0.54, 7.063], [5.586, 4.627, 1.443], [4.297, 6.754, 6.706], [12.756, 4.514, 3.666], [13.129, 0.775, 1.91], [3.757, 7.921, 1.911], [5.855, 10.333, 11.778], [5.075, 12.854, 4.915], [2.548, 12.544, 5.232], [4.837, 9.88, 0.778], [3.158, 5.133, 5.16], [9.995, 8.627, 8.527], [0.228, 2.182, 13.216]], "S": [[9.761, 3.298, 0.993], [8.84, 0.028, 5.646], [8.697, 10.2, 6.237], [7.481, 12.438, 2.118], [9.563, 5.475, 3.769], [11.441, 9.242, 10.278], [7.943, 9.276, 2.572], [1.552, 3.982, 2.675], [10.884, 8.741, 0.348], [3.992, 10.215, 10.345], [6.992, 3.395, 2.906], [11.774, 2.687, 11.904], [5.9, 12.176, 7.336], [7.499, 6.082, 1.005], [5.295, 10.61, 4.32], [8.924, 11.983, 9.1], [11.895, 11.707, 4.963], [3.434, 3.805, 9.377], [1.63, 8.279, 12.44], [10.153, 5.732, 11.639], [9.569, 11.4, 12.365], [4.578, 7.068, 11.691], [12.571, 5.639, 0.525], [2.552, 4.804, 12.761]], "Si": [[0.918, 4.295, 0.702], [3.1, 8.377, 10.858], [1.806, 13.267, 3.066], [12.923, 10.516, 6.463], [3.05, 6.84, 13.214], [11.047, 4.374, 12.968], [9.102, 11.099, 2.648], [9.746, 11.511, 4.896], [8.066, 12.043, 7.182], [6.305, 10.665, 2.465], [10.637, 10.83, 0.842], [8.558, 4.624, 2.137], [9.99, 9.361, 11.798]], "Te": [[1.797, 7.607, 8.856], [6.382, 7.128, 5.022], [1.757, 0.981, 11.343], [5.982, 13.224, 11.286], [9.177, 5.51, 7.75], [11.415, 2.085, 8.322], [3.914, 0.44, 1.659], [11.999, 8.202, 6.723], [0.23, 11.98, 8.45], [1.572, 8.701, 3.376], [0.558, 4.686, 6.239], [4.724, 3.051, 6.026], [7.785, 8.291, 11.103], [11.772, 1.915, 3.971]]}}, "structure_relaxed_by_dft": {"cubic_cell_side_angstrom": 13.312, "positions_angstrom": {"Ge": [[13.162, 2.197, 6.234], [7.915, 2.367, 8.618], [5.037, 4.96, 8.125], [8.528, 0.784, 10.544], [7.313, 4.737, 9.12], [7.653, 5.127, 11.655], [3.701, 9.404, 7.408], [9.508, 2.85, 6.676], [3.323, 11.344, 0.301], [4.248, 5.871, 3.314], [1.311, 11.988, 12.057], [3.51, 1.973, 7.924], [2.1, 10.22, 5.573], [4.388, 2.077, 12.611], [7.729, 4.664, 5.295], [5.787, 1.047, 8.455], [1.493, 11.037, 1.914], [12.901, 12.014, 0.794], [1.663, 0.555, 6.861], [5.073, 4.123, 1.676], [4.162, 6.985, 6.883], [12.479, 4.987, 3.815], [0.003, 0.729, 2.216], [3.629, 7.813, 1.924], [6.375, 10.1, 12.031], [5.453, 12.915, 4.826], [2.925, 12.587, 5.181], [5.062, 9.607, 0.815], [2.906, 5.438, 5.416], [10.043, 8.628, 8.608], [0.223, 2.227, 0.274]], "S": [[8.949, 2.95, 0.862], [8.917, 0.203, 5.57], [8.837, 10.38, 6.179], [7.575, 12.311, 2.046], [9.267, 5.284, 3.612], [11.534, 8.429, 10.417], [8.246, 9.189, 2.71], [1.245, 4.781, 2.663], [11.214, 8.683, 0.552], [4.741, 9.936, 10.35], [6.631, 3.063, 3.142], [11.633, 2.023, 12.384], [6.037, 12.352, 7.257], [6.737, 5.787, 1.245], [5.398, 10.626, 4.341], [9.004, 12.24, 9.072], [12.065, 11.907, 4.953], [3.537, 3.728, 9.384], [1.85, 8.828, 12.337], [9.908, 4.698, 11.203], [9.803, 11.09, 12.229], [4.314, 6.75, 11.701], [11.644, 5.168, 0.896], [1.602, 5.276, 12.533]], "Si": [[0.377, 4.523, 0.77], [3.335, 8.448, 10.785], [2.097, 13.095, 2.986], [13.149, 10.611, 6.347], [2.722, 7.018, 13.131], [10.53, 3.751, 12.977], [9.26, 11.078, 2.591], [9.899, 11.697, 4.843], [8.217, 12.205, 7.142], [6.51, 10.483, 2.539], [10.834, 10.793, 0.781], [8.012, 4.373, 2.193], [10.231, 8.986, 11.967]], "Te": [[1.827, 8.076, 8.844], [6.088, 6.896, 4.91], [1.848, 1.377, 11.7], [5.759, 0.15, 10.958], [9.09, 5.884, 7.506], [11.537, 2.112, 8.212], [4.259, 0.317, 1.562], [12.07, 8.402, 6.648], [0.61, 11.998, 8.401], [1.508, 8.802, 3.293], [0.524, 4.782, 6.416], [4.515, 3.331, 5.9], [7.959, 7.964, 11.332], [11.735, 2.243, 3.918]]}}, "run_times": ["a learned potential's quench at 0.5 K/ps in LAMMPS, 4 melts to a run, 4 runs (399 to 401 atoms): 5,404 to 6,785 s each on 4 vCPUs (AMD EPYC).", "a learned potential's quench of 6 small cells in LAMMPS (79 atoms): 257 s on 4 vCPUs (AMD EPYC).", "r²SCAN-D3 relaxation, 6 runs (79 to 82 atoms): 77 to 133 s each on 16 vCPUs (AMD EPYC, Intel Xeon).", "r²SCAN-D3 single point, 6 runs (79 to 82 atoms): 7 to 10 s each on 16 vCPUs (AMD EPYC, Intel Xeon).", "HSE06 single point, 6 runs (79 to 82 atoms): 18 to 33 s each on 16 vCPUs (AMD EPYC, Intel Xeon)."]}